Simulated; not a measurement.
{"formula": "Y4PS3", "space_group": "Cmmm", "property": "orbital make-up of the electronic states", "method": {"name": "r²SCAN, with Löwdin's projections of the states", "program": "our DFT code", "known_error": "In our tests on 61 crystals, our DFT code and VASP agreed within 0.05 eV on a centre and 1 point on a share nine times in ten, but another choice of orbitals often changes a share by 10 to 60% of itself, and typically moves a centre by 0.1 eV, or by 0.3 for an early metal's d and 0.7 for a metal's p."}, "notes": ["Our DFT code projects the states on free atoms' orbitals, made orthogonal by Löwdin's method, and our own script averages over energy, so counts and shares are approximate.", "A shell's centre is the mean energy of the middle 80% of its filled states, over all its element's atoms, and its marks are the means around their 10% and 90% points. Its count includes its share of the bonds, so a formally empty shell has one too.", "Energies are from the Fermi level, and states are counted down to −17 eV. A shell may have gaps between its marks, so its centre is a mean and needn't be a level. Weight in a distant band can pull a mark far out, and the centre too.", "Densities of states are of both spins, and are converged to about 5%, except beside narrow peaks and in dips. Those at the Fermi level are averaged over about 0.1 eV, so beside a steep edge they take in its tail.", "The rest of the states lies in shells that aren't named, such as most elements' outer s, or in no orbital, as between the atoms. Most metals' empty p shells aren't projected on, so their neighbours' counts and shares take in part of that weight.", "The d shell of Y is wide enough to take in part of the neighbours' states, so its weight in the filled states and at the Fermi level can be too high."], "structure": {"cell": {"a": 7.881, "b": 11.144, "c": 3.936}, "sites": [["Y", "4g", 0.2579, 0, 0], ["Y", "4j", 0, 0.2547, 0.5], ["P", "2c", 0.5, 0, 0.5], ["S", "2d", 0, 0, 0.5], ["S", "4e", 0.25, 0.25, 0]], "relaxed_in": "r²SCAN", "starting_structure": "a guess, made by putting other elements into another crystal's structure, and relaxing or resizing it with learned potentials"}, "values": {"filled_shells": {"Y 4d": {"electrons_per_atom": 2.1, "centre_eV": null, "lower_mark_eV": null, "upper_mark_eV": -0.4}, "P 3p": {"electrons_per_atom": 3.9, "centre_eV": -3.63, "lower_mark_eV": -4.9, "upper_mark_eV": -3.1}, "S 3p": {"electrons_per_atom": 4.7, "centre_eV": -5.43, "lower_mark_eV": -6.4, "upper_mark_eV": -4.4}}, "states_at_the_fermi_level_per_eV_per_atom": 0.4, "mean_states_per_eV_per_atom_in_ranges_from_the_fermi_level": {"−1.5 to 0 eV": 0.23, "−0.3 to 0 eV": 0.31, "0 to 0.3 eV": 0.41, "0 to 1.5 eV": 0.53}, "shares_at_the_fermi_level_percent": {"Y 4d": 84, "S 3p": 7, "P 3p": 2, "the rest": 7}, "states_at_the_fermi_level_per_eV_per_atom_of_its_element": {"Y 4d": 0.66, "P 3p": 0.071, "S 3p": 0.074}}, "ground_state": {"method": "r²SCAN", "program": "our DFT code", "energy_above_hull_meV_per_atom": 1, "magnetic_order": "none"}, "notes_on_the_results": {"notes": ["Part of Y 4d lies far down, among the s bands, which pull its lower mark down to −11.0 eV, and can pull its centre too, which comes out at −4.10 eV, so neither is given as a value.", "Within 1.5 eV of the Fermi level the density of states, per eV and atom and averaged over about 0.1 eV, is highest (0.75) at the upper end of that range. Within 1.5 eV of the Fermi level it is lowest (0.10) at the lower end of that range."]}, "run_times": {"this_property": ["Our DFT code, r²SCAN single point with density of states (8 atoms, 324 k-points, 1,700-point k-mesh for the density of states): 31 s on 16 vCPUs (Intel Xeon)."]}}